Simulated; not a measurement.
{"formula": "La2Ir5Ga2", "space_group": "R-3m", "property": "orbital make-up of the electronic states", "method": {"name": "r²SCAN, with Löwdin's projections of the states", "program": "our DFT code", "known_error": "In our tests on 61 crystals, our DFT code and VASP agreed within 0.05 eV on a centre and 1 point on a share nine times in ten, but another choice of orbitals often changes a share by 10 to 60% of itself, and typically moves a centre by 0.1 eV, or by 0.3 for an early metal's d and 0.7 for a metal's p."}, "notes": ["Our DFT code projects the states on free atoms' orbitals, made orthogonal by Löwdin's method, and our own script averages over energy, so counts and shares are approximate.", "A shell's centre is the mean energy of the middle 80% of its filled states, over all its element's atoms, and its marks are the means around their 10% and 90% points. Its count includes its share of the bonds, so a formally empty shell has one too.", "Energies are from the Fermi level, and states are counted down to −12 eV, or −17 for La 5d, Ga 4s and Ga 4p. A shell may have gaps between its marks, so its centre is a mean and needn't be a level. Weight in a distant band can pull a mark far out, and the centre too.", "Densities of states are of both spins, and are converged to about 5%, except beside narrow peaks and in dips. Those at the Fermi level are averaged over about 0.1 eV, so beside a steep edge they take in its tail.", "The rest of the states lies in shells that aren't named, such as most elements' outer s, or in no orbital, as between the atoms. Most metals' empty p shells aren't projected on, so their neighbours' counts and shares take in part of that weight.", "The d shell of La is wide enough to take in part of the neighbours' states, so its weight in the filled states and at the Fermi level can be too high.", "The f shell of La is empty in the free atom, so its count is mixed in from other states, and its weight in the filled states and at the Fermi level depends much on the projection.", "These states are calculated without spin–orbit coupling, which would split Ir 5d."], "values": {"filled_shells": {"La 5d": {"electrons_per_atom": 2.2, "centre_eV": -2.98, "lower_mark_eV": -6.4, "upper_mark_eV": -0.6}, "La 4f": {"electrons_per_atom": 0.2, "centre_eV": -2.07, "lower_mark_eV": -4.5, "upper_mark_eV": -0.5}, "Ir 5d": {"electrons_per_atom": 8.0, "centre_eV": -2.83, "lower_mark_eV": -5.1, "upper_mark_eV": -0.9}, "Ga 4s": {"electrons_per_atom": 1.1, "centre_eV": -7.48, "lower_mark_eV": -9.4, "upper_mark_eV": -2.7}, "Ga 4p": {"electrons_per_atom": 2.1, "centre_eV": -3.98, "lower_mark_eV": -7.2, "upper_mark_eV": -1.1}}, "states_at_the_fermi_level_per_eV_per_atom": 0.59, "mean_states_per_eV_per_atom_in_ranges_from_the_fermi_level": {"−1.5 to 0 eV": 0.9, "−0.3 to 0 eV": 0.52, "0 to 0.3 eV": 0.68, "0 to 1.5 eV": 0.48}, "shares_at_the_fermi_level_percent": {"Ir 5d": 54, "La 5d": 19, "Ga 4p": 12, "La 4f": 3, "Ga 4s": 1, "the rest": 11}, "states_at_the_fermi_level_per_eV_per_atom_of_its_element": {"La 5d": 0.51, "La 4f": 0.07, "Ir 5d": 0.57, "Ga 4s": 0.034, "Ga 4p": 0.31}}, "structure": {"cell": {"a": 5.577, "c": 36.324}, "sites": [["La", "6c", 0, 0, 0.3527], ["La", "6c", 0, 0, 0.4504], ["Ir", "3a", 0, 0, 0], ["Ir", "9d", 0.5, 0, 0.5], ["Ir", "18h", 0.165, 0.835, 0.7248], ["Ga", "6c", 0, 0, 0.112], ["Ga", "6c", 0, 0, 0.2202]], "relaxed_in": "r²SCAN", "starting_structure": "a guess, made by putting other elements into another crystal's structure, and relaxing or resizing it with learned potentials"}, "ground_state": {"method": "r²SCAN", "program": "our DFT code", "energy_above_hull_meV_per_atom": 0, "magnetic_order": "none"}, "notes_on_the_results": {"notes": ["Within 1.5 eV of the Fermi level the density of states, per eV and atom and averaged over about 0.1 eV, is highest (1.50) at −1.10 eV. Within 1.5 eV of the Fermi level it is lowest (0.31) at +0.60 eV."]}, "run_times": {"this_property": ["Our DFT code, r²SCAN single point with density of states (18 atoms, 8×8×8 k-mesh, 14×14×14 k-mesh for the density of states): 2.6 min on 16 vCPUs (Intel Xeon)."]}}